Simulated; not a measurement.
{"series": "Tensile strength of grain boundaries in Ru (hcp): twins by 180° about the boundary's normal", "what_changes": "the plane", "about": "These values are gathered from the members' own records, and the series may have further members that aren't given here. A pair of members is compared in the methods that have both. The methods disagree on it if two put it in opposite orders, each by more than any stated margin, and it's otherwise too close to tell if one is within that margin. Signs are counted likewise. A percentage is null where the mean size is within the margin. Agreement between methods doesn't show that they're right.", "quantities": [{"quantity": "the ideal tensile strength, in GPa", "methods_and_checks": ["Plane-wave PAW DFT in VASP 6.6.1 (our patched build, which its runs name), at 0 K, without vibrations or spin–orbit coupling. A periodic bicrystal is stretched along its boundaries' normal, with its width held at the bulk's and no shear strain, and its atoms are relaxed at each step. The strength is the highest normal stress on that path. r²SCAN, PBEsol and RPBE each have a path of their own, on their own lattice and with their own random shaking. The cell is too small for a crack or a dislocation to start locally, so this is an ideal strength, far above a real one. In our tests, other shaking and a finer k-mesh changed 15 strengths of six boundaries by a median 2%, but one by over 10% (Cu with Bi), and moved Cu's stresses before the peak by up to 9% of its strength, and Al's by about 5%. Merely rerunning an Ir boundary that rearranges changed its strength by up to 12%. Doubling the cell's narrow side lowered the strength of Mo's Σ5 (310) by 11%, and made the Σ3 (111) of Mo and W give way sooner too, but didn't change that of NiAl's Σ5 (310). A second code, our DFT code, with the unstretched cell's height and shear relaxed, gave seven r²SCAN strengths from 5% lower to 0.5% higher. Ideal strengths of grain boundaries have no lab check, as real ones fail from flaws at far lower stresses."], "members": [{"member": "(10-11)[1-210] symmetric tilt boundary", "r²SCAN": 40.4, "PBEsol": 42.2, "RPBE": 35.6}, {"member": "(10-12)[1-210] symmetric tilt boundary", "r²SCAN": 37.2, "PBEsol": 40.6, "RPBE": 33.4}, {"member": "(11-21)[1-100] symmetric tilt boundary", "r²SCAN": 35.3, "PBEsol": 38.1, "RPBE": 31.2}, {"member": "(10-13)[1-210] symmetric tilt boundary", "r²SCAN": 37.4, "PBEsol": 40.2, "RPBE": 33.6}, {"member": "(11-22)[1-100] symmetric tilt boundary", "note": "In r²SCAN and RPBE, the boundary gave way in part before its highest stress, so that is a rearranged structure's, and may depend much on the steps and the shaking.", "r²SCAN": 37.6, "PBEsol": 40.5, "RPBE": 33.5}, {"member": "(20-21)[1-210] symmetric tilt boundary", "r²SCAN": 36.2, "PBEsol": 39.3, "RPBE": 33.4}, {"member": "Σ7 (21-30)[0001] symmetric tilt boundary", "r²SCAN": 30.7, "PBEsol": 32.9, "RPBE": 26.8}, {"member": "(30-31)[1-210] symmetric tilt boundary", "note": "Of its clean, unstrained form in our DFT code: few or none of the search's random starts led straight to this form, so a lower one may well exist. Of its clean, unstrained form in our DFT code: the grains are distorted even in their middles (an atom's neighbours lie up to 0.13 Å from their places), so the two boundaries interact.", "r²SCAN": 30.6, "PBEsol": 32.9, "RPBE": 26.6}], "agreement": {"margin": 2.1, "all methods": {"on_each_member's_sign": {"agree": 8, "disagree": 0}, "on_each_pair's_order": {"agree": 15, "disagree": 0, "too_close_to_tell": 13}}, "PBEsol against r²SCAN": {"on_each_member's_sign": {"agree": 8, "disagree": 0}, "on_each_pair's_order": {"agree": 15, "disagree": 0, "too_close_to_tell": 13}, "mean_difference": 2.66, "mean_absolute_difference_as_percent_of_the_mean_size": 7.5, "mean_absolute_difference_in_changes_between_members_as_percent_of_their_mean_size": 15.9}, "RPBE against r²SCAN": {"on_each_member's_sign": {"agree": 8, "disagree": 0}, "on_each_pair's_order": {"agree": 16, "disagree": 0, "too_close_to_tell": 12}, "mean_difference": -3.91, "mean_absolute_difference_as_percent_of_the_mean_size": 11.0, "mean_absolute_difference_in_changes_between_members_as_percent_of_their_mean_size": 14.9}}}, {"quantity": "its change from that of the perfect crystal, or of the weaker grain where they differ, in per cent", "methods_and_checks": ["Plane-wave PAW DFT in VASP 6.6.1 (our patched build, which its runs name), at 0 K, without vibrations or spin–orbit coupling. A periodic bicrystal is stretched along its boundaries' normal, with its width held at the bulk's and no shear strain, and its atoms are relaxed at each step. The strength is the highest normal stress on that path. r²SCAN, PBEsol and RPBE each have a path of their own, on their own lattice and with their own random shaking. The cell is too small for a crack or a dislocation to start locally, so this is an ideal strength, far above a real one. In our tests, other shaking and a finer k-mesh changed 15 strengths of six boundaries by a median 2%, but one by over 10% (Cu with Bi), and moved Cu's stresses before the peak by up to 9% of its strength, and Al's by about 5%. Merely rerunning an Ir boundary that rearranges changed its strength by up to 12%. Doubling the cell's narrow side lowered the strength of Mo's Σ5 (310) by 11%, and made the Σ3 (111) of Mo and W give way sooner too, but didn't change that of NiAl's Σ5 (310). A second code, our DFT code, with the unstretched cell's height and shear relaxed, gave seven r²SCAN strengths from 5% lower to 0.5% higher. Ideal strengths of grain boundaries have no lab check, as real ones fail from flaws at far lower stresses."], "members": [{"member": "(10-11)[1-210] symmetric tilt boundary", "r²SCAN": -14.9, "PBEsol": -15.5, "RPBE": -14.4}, {"member": "(10-12)[1-210] symmetric tilt boundary", "r²SCAN": -9.0, "PBEsol": -5.1, "RPBE": -6.0}, {"member": "(11-21)[1-100] symmetric tilt boundary", "r²SCAN": -26.0, "PBEsol": -23.8, "RPBE": -25.1}, {"member": "(10-13)[1-210] symmetric tilt boundary", "r²SCAN": -8.2, "PBEsol": -6.1, "RPBE": -5.2}, {"member": "(11-22)[1-100] symmetric tilt boundary", "note": "In r²SCAN and RPBE, the boundary gave way in part before its highest stress, so that is a rearranged structure's, and may depend much on the steps and the shaking.", "r²SCAN": -22.2, "PBEsol": -20.4, "RPBE": -21.1}, {"member": "(20-21)[1-210] symmetric tilt boundary", "r²SCAN": -26.5, "PBEsol": -24.2, "RPBE": -22.8}, {"member": "Σ7 (21-30)[0001] symmetric tilt boundary", "r²SCAN": -33.3, "PBEsol": -31.5, "RPBE": -33.3}, {"member": "(30-31)[1-210] symmetric tilt boundary", "note": "Of its clean, unstrained form in our DFT code: few or none of the search's random starts led straight to this form, so a lower one may well exist. Of its clean, unstrained form in our DFT code: the grains are distorted even in their middles (an atom's neighbours lie up to 0.13 Å from their places), so the two boundaries interact.", "r²SCAN": -38.0, "PBEsol": -36.4, "RPBE": -38.5}], "agreement": {"margin": 10.0, "all methods": {"on_each_member's_sign": {"agree": 6, "disagree": 0, "too_close_to_tell": 2}, "on_each_pair's_order": {"agree": 16, "disagree": 0, "too_close_to_tell": 12}}, "PBEsol against r²SCAN": {"on_each_member's_sign": {"agree": 6, "disagree": 0, "too_close_to_tell": 2}, "on_each_pair's_order": {"agree": 16, "disagree": 0, "too_close_to_tell": 12}, "mean_difference": 1.89, "mean_absolute_difference_as_percent_of_the_mean_size": 9.2, "mean_absolute_difference_in_changes_between_members_as_percent_of_their_mean_size": 9.9}, "RPBE against r²SCAN": {"on_each_member's_sign": {"agree": 6, "disagree": 0, "too_close_to_tell": 2}, "on_each_pair's_order": {"agree": 17, "disagree": 0, "too_close_to_tell": 11}, "mean_difference": 1.46, "mean_absolute_difference_as_percent_of_the_mean_size": 7.1, "mean_absolute_difference_in_changes_between_members_as_percent_of_their_mean_size": 14.1}}}]}